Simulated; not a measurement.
{"property": "ideal shear strength", "host": "V2AlC", "host_structure": "MAX-phase", "load": "shear on (1 0 -1 0) along [-1 2 -1 0]", "series": ["Ideal strengths of MAX-phase V2AlC", "The ideal strength of MAX-phase crystals in shear on (1 0 -1 0) along [-1 2 -1 0]"], "definition": "The crystal's (1 0 -1 0) planes, whose normal is z, are sheared evenly towards [-1 2 -1 0], which is x, with its atoms and the other five stresses relaxed. The ideal strength is the first peak of the true stress against the engineering strain, along a path that keeps the cell's periodicity and the symmetry that the load leaves. It is an upper bound for a crystal with no defects, and real ones usually fail far below it.", "method": "r²SCAN, PBEsol and RPBE each relaxed the crystal and followed its own path, in VASP 6.6.1 (a patched build), in a cell of 8 atoms with 1,500 k-points and Methfessel–Paxton smearing of 0.2 eV. All values are from plane waves to 600 eV and the PAW datasets V_sv_GW, Al and C_GW_new. Stresses were corrected for the basis's Pulay stress. An optimiser of ours relaxed whatever the load's symmetry leaves free, until what was left should change the stress by about 1% or 0.02 GPa, though a point, even the peak, can be some 6% high where the crystal is about to give way. The highest point was then nudged, within that symmetry, and relaxed again more tightly. A fall of under 2% or 0.12 GPa isn't counted as a peak. The peak is the highest calculated point, so its strain can be off by half a step, and its stress can be about 2% low. The runs had no spin, and at the highest stress a start from parallel moments found no lower state. r²SCAN's path was tested near its highest stress, and further back if it was unstable there. The test took the phonons by finite displacements (Phonopy), at the 3 wavevectors of a supercell of 24 atoms with 144 k-points, and long waves in every direction from the elastic constants under that stress. It misses instabilities at other wavevectors, and any that has healed by that strain. Wavevectors are in the conventional cell's reciprocal vectors. There is no spin–orbit coupling, zero-point motion or temperature.", "known_errors": "On the cases calculated so far, the main method missed its check against published measurements, most of them taken from abstracts or at second hand: a crystal's lowest limit in shear differed from the stress at an indenter's first pop-in by 38% (1.9 GPa) at the median of 22 crystals, and was the higher in 12, and the order was right in 83% of the pairs whose measurements differ by over 30%. In a sample of cases, a finer k-mesh with less smearing moved most peaks by under 1%, but several metals' by up to 7%. Where a curve pauses, the mesh can also decide whether that pause counts as the first peak, and so change the value severalfold. Single points in a second code, our DFT code, on the same structures gave most peak stresses within 2%, and all over 1 GPa within 6%. A metal's first slope is less certain than its peak. ", "peak_stress_GPa": {"r2SCAN": 24.6, "PBEsol": 24.9, "RPBE": 22.6}, "agreement": "The methods span 2.3 GPa, or 10% of their mean size.", "strain_at_the_peak_percent": {"r2SCAN": 24.5, "PBEsol": 24.5, "RPBE": 24.5}, "how_the_path_ends": {"r2SCAN, PBEsol and RPBE": "The stress passes through a smooth peak."}, "earlier_instability": "In r²SCAN no tested phonon or long wave is clearly unstable at a strain of 24.5%, where the stress is 100% of its highest.", "peak_stress_over_modulus_under_this_load_r2SCAN": 0.185, "unstrained_crystal": {"space_group": "P6_3/mmc (194)", "conventional_cell_to_which_the_indices_refer": {"r2SCAN": {"a_ang": 2.885, "c_ang": 13.115, "gamma": 120.0}, "PBEsol": {"a_ang": 2.879, "c_ang": 13.03, "gamma": 120.0}, "RPBE": {"a_ang": 2.922, "c_ang": 13.225, "gamma": 120.0}}, "modulus_under_this_load_from_the_elastic_constants_r2SCAN_GPa": 133, "the_same_from_a_parabola_through_the_path's_first_three_points_r2SCAN_GPa": 135, "structure_r2SCAN": {"cell_ang": [[-1.442, 0.0, 2.498], [2.885, 0.0, 0.0], [0.0, 13.115, 0.0]], "atoms_ang": ["V 1.442 7.682 0.833", "V 0.000 1.125 1.665", "V 0.000 5.433 1.665", "V 1.442 11.990 0.833", "Al 1.442 3.279 0.833", "Al 0.000 9.836 1.665", "C 0.000 0.000 0.000", "C 0.000 6.557 0.000"]}}, "path_r2SCAN": {"columns": ["strain_percent", "stress_GPa", "energy_meV_per_atom", "volume_change_percent", "strain_along_z_percent", "the_Al–Al_bond_that_stretches_most_ang"], "rows": ["0.0 | 0.0 | 0.0 | 0.0 | 0.0 | 2.885", "1.4 | 1.85 | 0.9 | 0.0 | 0.0 | 2.902", "3.5 | 4.52 | 5.9 | 0.0 | 0.1 | 2.931", "7.0 | 8.86 | 23.2 | 0.1 | 0.4 | 2.982", "10.5 | 13.3 | 51.8 | 0.2 | 0.9 | 3.039", "14.0 | 17.5 | 91.6 | 0.4 | 1.5 | 3.1", "17.5 | 21.0 | 141.2 | 0.7 | 2.4 | 3.167", "21.0 | 23.6 | 198.4 | 1.1 | 3.3 | 3.235", "24.5 | 24.6 | 260.9 | 1.1 | 4.3 | 3.305", "26.2 | 24.5 | 292.7 | 1.0 | 4.8 | 3.34", "28.0 | 23.6 | 323.6 | 0.9 | 5.4 | 3.377"]}, "tests_of_stability_r2SCAN": {"columns": ["strain_percent", "lowest_phonon", "stiffness_of_the_softest_long_wave_GPa"], "rows": ["24.5 | 2.93 THz at Γ | 4.3"]}, "path_PBEsol_strain_percent_and_stress_GPa": "0.0 0.0; 1.4 1.96; 3.5 4.81; 7.0 9.2; 10.5 13.4; 14.0 17.4; 17.5 20.9; 21.0 23.6; 24.5 24.9; 28.0 24.2", "path_RPBE_strain_percent_and_stress_GPa": "0.0 0.0; 1.4 1.77; 3.5 4.34; 7.0 8.34; 10.5 12.2; 14.0 15.8; 17.5 18.9; 21.0 21.4; 24.5 22.6; 28.0 22.2; 31.5 17.3", "at_the_highest_stress_r2SCAN": {"space_group": "P2_1/m (11)", "stresses_xx_yy_zz_yz_xz_xy_GPa_tension_positive": [0.01, 0.03, 0.01, 0.0, 24.6, 0.0], "bonds_in_the_cell_with_their_lengths_unstrained_and_here_ang": ["2 Al–Al: 2.88 to 3.30", "4 V–C: 2.01 to 2.14", "4 V–C: 2.01 to 2.08", "4 V–Al: 2.72 to 2.78", "8 V–Al: 2.72 to 2.71", "2 Al–Al: 2.88 to 2.84", "4 V–C: 2.01 to 1.92", "2 Al–Al: 2.88 to 2.73"], "structure": {"cell_ang": [[-0.809, 0.0, 2.605], [2.842, 0.0, 0.0], [0.0, 12.898, 0.0]], "atoms_ang": ["V 1.580 7.574 0.913", "V 0.453 1.125 1.693", "V 0.453 5.325 1.693", "V 1.580 11.774 0.913", "Al 1.943 3.225 0.652", "Al 0.090 9.674 1.953", "C 0.000 0.000 0.000", "C 0.000 6.449 0.000"]}}, "run_times": ["r²SCAN relaxation of the crystal, in VASP (8 atoms): 649 s on 32 vCPUs (AMD EPYC).", "r²SCAN relaxations along the path, in VASP, 3 runs (8 atoms): 1,362 to 1,465 s each on 32 vCPUs (AMD EPYC).", "r²SCAN single point at the peak, and a trial of moments, in VASP (8 atoms): 1,004 s on 32 vCPUs (AMD EPYC).", "r²SCAN phonons and stiffness of the unstrained crystal, in VASP (32 atoms): 9,220 s on 32 vCPUs (AMD EPYC).", "r²SCAN phonons and stiffness of the strained crystal, in VASP (24 atoms): 11,503 s on 32 vCPUs (Intel Xeon).", "PBEsol relaxation of the crystal, in VASP (8 atoms): 144 s on 32 vCPUs (AMD EPYC).", "PBEsol relaxations along the path, in VASP, 2 runs (8 atoms): 838 to 1,227 s each on 32 vCPUs (AMD EPYC).", "RPBE relaxation of the crystal, in VASP (8 atoms): 146 s on 32 vCPUs (AMD EPYC).", "RPBE relaxations along the path, in VASP, 2 runs (8 atoms): 1,051 to 1,311 s each on 32 vCPUs (Intel Xeon)."]}